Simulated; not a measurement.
{"property": "nucleation of a metal on a surface: a small cluster, flat against heaped", "metal": "Ta", "atoms": 4, "substrate": "bare rutile TiO₂(110)", "series": ["Ta clusters on bare rutile TiO₂(110), by the number of atoms", "Clusters of 4 atoms on bare rutile TiO₂(110), by the metal", "Clusters of 4 Ta atoms, by the substrate"], "slab": "The slab was cut from the bulk crystal, with 3 trilayers, of which the lowest is held. Its back has split water, which stands in for the crystal below. Its cell has 126 atoms. Binding on this face swings with the number of layers. The slab's highest filled level lies in its lower half, about 0.3 eV inside the upper half's gap.", "method": "Plane-wave PAW DFT, with a dipole correction, a 2×2 k-mesh and 0.03 eV of Gaussian smearing, from which the energies are extrapolated to none. r²SCAN+rVV10 (cutoff 570 eV) chose the structures. PBEsol (510 eV) and rev-vdW-DF2 (510 eV) relaxed those again wherever they give a value, with no wider search. All are on r²SCAN+rVV10's lattice. HSE06+D3(BJ) (510 eV) gives single points on r²SCAN+rVV10's structures. In the DFT code each final energy had a search for lower electronic states with collinear spins, which doesn't try every magnetic order. There is no spin–orbit, zero-point or thermal term, and no vibrations were calculated. The free atom is in each method's lowest state, which needn't be the real atom's.", "search": "The learned potentials PET-MAD-S v1.6.0 and PET-OMat-S v1.0.0 (with D3) and a third one relaxed 450 random, grown and altered starts, and any that split or came within 4.3 Å of its periodic image was dropped. r²SCAN+rVV10 at 450 eV on a 1×1 k-mesh shifted off Γ began to relax 20 of their low structures, and went on with 8, of which 5 had the full settings. A potential also chose some of the relaxations' steps, but every structure here ends on DFT's own forces (at most 0.06 eV/Å, or 0.08 in the other relaxed methods).", "definitions": "A cluster is heaped if an atom sits on top of others, or stands over 1.2 Å above one and clearly further from the slab, so an upright one counts. Any other is called flat, and can be tilted, puckered or even three-dimensional. Either may be a saddle. One under which a bond of the slab has parted counts apart, as reacted. Reactions, alloying and defects weren't searched for. But for their difference, the energies are of the lower of flat and heaped, and a positive binding is a gain.", "known_errors": "This method missed our own marks against measurements. In r²SCAN+rVV10, dimers' binding on metals had a median error of 47% (0.09 eV; always guessing the measured median gives 34%), too strong in 6 of 14, with the right sign in 10 of 11 changes over 0.1 eV. Lone atoms' binding, nearly all on metals, had a median error of 26% (0.53 eV; always guessing the measured median gives 15%), too strong in 21 of 26, with the right sign in 48 of 62 changes over 0.1 eV. Whether the flat cluster of six is the lower gave the observed wetting in 50 of 59 pairs, and wrongly said 'wets' in 9 and 'does not wet' in 0, while guessing that metals alone are wetted gets 50. No nitride, silica or passivated face was among these. A search of twice the effort from another seed, on 25 random pairs of this sort, ended over 0.1 eV lower for 8 of 129 structures and as much higher for 1 (by at most 1.2 eV, or 11% of that one's binding against free atoms). It found 6 forms that the first hadn't, and missed 3. With a denser mesh (and a metal one layer thicker) or a wider sheet, the binding per atom of 12 clusters of four against free atoms moved by at most 0.09 eV (2%). Heaped less flat moved by at most 0.11 eV (10% of its mean size), but for one case whose new search missed the lowest heap, by 2.0 eV.", "doubts": ["Some of these results are doubtful; see the notes after them."], "energies_eV": {"heaped less flat, for the whole cluster (positive if flat is lower)": {"r²SCAN+rVV10": 2.33, "PBEsol": 2.37, "rev-vdW-DF2": 2.01, "HSE06+D3(BJ)": 2.28}, "binding per atom, against lone adatoms": {"r²SCAN+rVV10": 1.23, "HSE06+D3(BJ)": 1.39}, "binding of the last atom, against a lone adatom": {"r²SCAN+rVV10": 2.69}, "energy per atom over the bulk metal": {"r²SCAN+rVV10": 1.57, "PBEsol": 1.54, "rev-vdW-DF2": 1.5}, "binding per atom, against free atoms": {"r²SCAN+rVV10": 6.73, "PBEsol": 7.39, "rev-vdW-DF2": 6.75, "HSE06+D3(BJ)": 6.52}, "binding against two clusters, of 2 and 2 atoms": {"r²SCAN+rVV10": 1.41, "PBEsol": 1.24, "rev-vdW-DF2": 1.06, "HSE06+D3(BJ)": 2.06}}, "agreement_on_the_sign": {"heaped less flat, for the whole cluster (positive if flat is lower)": "all 4 methods agree", "binding per atom, against lone adatoms": "all 2 methods agree"}, "reacted_over_the_lowest_intact_in_r²SCAN+rVV10_eV": -1.14, "structures_in_r²SCAN+rVV10": {"surface_cell_ang": [[10.97, 0.0], [3.31, 10.46]], "flat": {"shape": "planar", "raised_atoms": 0, "distances_between_neighbours_ang": [2.71, 2.71, 2.75, 2.76], "each_atom's_nearest_in_the_slab_ang": ["O 2.01, O 2.16, O 2.25", "O 2.01, O 2.16, O 2.25", "O 2.01, O 2.17, O 2.26", "O 2.02, O 2.17, O 2.26"], "heights_over_the_clean_slab's_highest_atom_but_H_ang": [0.65, 0.65, 0.65, 0.65], "largest_move_of_a_slab_atom_but_H_ang": 0.35, "bader_charge_e": 3.7, "atoms'_Hirshfeld_moments_muB": [-0.4, -0.4, -0.4, -0.4], "moment_of_the_cell_muB": -3.8, "work_function_eV": 3.74, "binding_within_the_cluster_lifted_off_and_frozen_eV": 10.65, "binding_of_that_frozen_cluster_to_the_slab_eV": 16.28, "distance_to_its_periodic_image_ang": 7.2, "atoms_from_its_middle_ang": ["Ta 0.28 1.91 0.00", "Ta 1.91 -0.31 0.00", "Ta -1.91 0.31 0.00", "Ta -0.28 -1.91 0.00"], "nearest_slab_atoms_ang": ["O 0.43 1.96 -2.01", "O 2.00 -0.18 -2.01", "O -2.00 0.17 -2.01", "O -0.44 -1.96 -2.01", "O 1.74 -2.37 -0.63", "O -1.74 2.37 -0.63", "O 4.04 -0.75 -0.58", "O 0.50 4.08 -0.58", "O -0.53 -4.08 -0.58", "O -4.05 0.73 -0.58", "Ti 0.00 0.00 -1.92", "Ti 0.75 -3.61 -2.03", "Ti -3.21 1.80 -2.04", "Ti 3.21 -1.82 -2.03", "Ti -0.76 3.61 -2.03", "Ti -2.48 -1.81 -1.93", "Ti 2.49 1.82 -1.94"]}, "heaped": {"shape": "three-dimensional", "raised_atoms": 1, "distances_between_neighbours_ang": [2.56, 2.66, 2.66, 2.71, 2.71, 2.87], "each_atom's_nearest_in_the_slab_ang": ["O 2.34, O 2.35, Ti 2.44", "O 2.06, O 2.15, O 2.17", "O 4.25", "O 2.06, O 2.15, O 2.17"], "heights_over_the_clean_slab's_highest_atom_but_H_ang": [0.93, 0.68, 2.91, 0.68], "largest_move_of_a_slab_atom_but_H_ang": 0.44, "bader_charge_e": 2.7, "atoms'_Hirshfeld_moments_muB": [-0.1, 0.4, 1.4, 0.4], "moment_of_the_cell_muB": 3.1, "work_function_eV": 3.4, "binding_within_the_cluster_lifted_off_and_frozen_eV": 14.95, "binding_of_that_frozen_cluster_to_the_slab_eV": 9.65, "distance_to_its_periodic_image_ang": 8.3, "atoms_from_its_middle_ang": ["Ta 1.23 0.90 -0.37", "Ta 0.28 -1.57 -0.62", "Ta -0.09 -0.07 1.61", "Ta -1.42 0.74 -0.62"], "nearest_slab_atoms_ang": ["O -1.37 0.60 -2.67", "O 0.16 -1.49 -2.67", "O 0.09 -3.63 -1.24", "O -3.43 1.18 -1.24", "O 2.28 -2.07 -1.31", "O -1.29 2.80 -1.31", "O 1.18 2.37 -2.19", "O 2.61 0.41 -2.20", "Ti 0.59 0.43 -2.67", "Ti 1.46 -3.13 -2.77", "Ti -2.54 2.34 -2.77", "Ti -1.88 -1.38 -2.67", "Ti 3.11 2.28 -2.74"]}, "reacted": {"shape": "planar", "distances_between_neighbours_ang": [2.68, 2.83, 2.92, 2.96], "each_atom's_nearest_in_the_slab_ang": ["O 1.92, O 2.05, O 2.06", "O 1.93, O 2.06, O 2.07", "O 1.98, O 2.13, O 2.22", "O 1.98, O 2.14, O 2.23"], "heights_over_the_clean_slab's_highest_atom_but_H_ang": [0.66, 0.66, 0.63, 0.63], "slab_bonds_parted": {"O–Ti": 2}, "largest_move_of_a_slab_atom_but_H_ang": 2.22, "bader_charge_e": 4.52, "atoms'_Hirshfeld_moments_muB": [-0.1, 0.0, -0.3, -0.3], "moment_of_the_cell_muB": 0.6, "work_function_eV": 3.8, "distance_to_its_periodic_image_ang": 7.0, "atoms_from_its_middle_ang": ["Ta 2.02 -0.36 0.02", "Ta -0.27 -2.00 0.02", "Ta 0.20 1.98 -0.02", "Ta -1.95 0.38 -0.02"], "nearest_slab_atoms_ang": ["O 1.14 -1.54 1.25", "O -2.01 0.26 -1.99", "O 0.36 2.00 -1.99", "O 3.98 -0.62 -0.52", "O -0.60 -1.93 -2.02", "O 2.03 -0.01 -2.02", "O -0.68 -3.96 -0.51", "O -1.79 2.44 -0.59", "O 0.37 4.12 -0.55", "O -4.06 0.85 -0.56", "Ti 0.01 0.00 -1.90", "Ti 0.56 -3.52 -2.16", "Ti 3.18 -1.62 -2.18", "Ti -0.85 3.73 -2.01", "Ti -3.30 1.93 -2.02", "Ti -2.61 -1.69 -1.98", "Ti 2.41 1.98 -2.02"]}}, "states_in_HSE06+D3(BJ)": {"flat": {"moment_of_the_cell_muB": -3.0, "work_function_eV": 3.51}, "heaped": {"moment_of_the_cell_muB": 3.5, "work_function_eV": 3.07}, "clean slab": {"band_edges_from_the_vacuum_on_a_2x2_mesh_through_Gamma_eV": [-8.27, -4.88]}, "D3's_part_of_heaped_less_flat_which_can_jump_with_coordination_eV": 0.49}, "lone_adatom": {"binding_against_the_free_atom_eV": {"r²SCAN+rVV10": 5.5, "HSE06+D3(BJ)": 5.13}, "in_r²SCAN+rVV10": {"each_atom's_nearest_in_the_slab_ang": ["O 1.80, O 1.92, O 1.99"], "heights_over_the_clean_slab's_highest_atom_but_H_ang": [0.52], "largest_move_of_a_slab_atom_but_H_ang": 0.69, "bader_charge_e": 1.72, "atoms'_Hirshfeld_moments_muB": [0.9], "moment_of_the_cell_muB": 2.5, "work_function_eV": 4.43}}, "free_atom's_unpaired_electrons": {"r²SCAN+rVV10": 3.0, "PBEsol": 3.0, "rev-vdW-DF2": 3.0, "HSE06+D3(BJ)": 3.0}, "bulk_metal_cohesive_energy_eV": {"r²SCAN+rVV10": 8.3, "PBEsol": 8.93, "rev-vdW-DF2": 8.26}, "clean_slab_in_r²SCAN+rVV10": {"band_edges_from_the_vacuum_on_a_2x2_mesh_through_Gamma_eV": [-7.53, -5.3]}, "other_runs": "Those of the lone adatom, the clean slab and the other references are in this pair's record of two atoms, and each smaller cluster's in its own.", "notes_on_the_results": {"doubts": ["With 1, 2, 3 and 4 Ta a reacted structure lies lower in r²SCAN+rVV10, so the intact ones that the energies use are only metastable.", "The program questioned the state or energy of the lone adatom in HSE06+D3(BJ) (excitonic_instability, misaligned_moment), the flat cluster in HSE06+D3(BJ) (excitonic_instability) and the heaped cluster in HSE06+D3(BJ) (excitonic_instability)."]}, "run_times": ["relaxations with a learned potential, and not DFT, 5 runs (130 atoms): 2 to 42 s each on one shared H100.", "search for a cluster's structures on the learned potential PET-MAD-S v1.6.0 (130 atoms): 1,367 s on 8 vCPUs (AMD EPYC).", "search for a cluster's structures on the learned potential PET-OMat-S v1.0.0 (130 atoms): 954 s on 8 vCPUs (AMD EPYC).", "r²SCAN+rVV10 points of a first look at a cluster, in the DFT code, 13 runs (130 atoms): 357 to 1,219 s each on 8 vCPUs (AMD EPYC, AMD EPYC 9755, Intel Xeon).", "r²SCAN+rVV10 points of a first look at a cluster (first steps chosen on PET-MAD-S v1.6.0, corrected to them), in the DFT code, 4 runs (130 atoms): 601 to 2,705 s each on 8 vCPUs (AMD EPYC 9755, Intel Xeon).", "r²SCAN+rVV10 points of a first look at a cluster (first steps chosen on PET-OMat-S v1.0.0, corrected to them), in the DFT code, 3 runs (130 atoms): 616 to 893 s each on 8 vCPUs (AMD EPYC 9755, Intel Xeon).", "r²SCAN+rVV10 points that relax a cluster (first steps chosen on PET-OMat-S v1.0.0, corrected to them), in the DFT code, 2 runs (130 atoms): 412 to 1,085 s each on 8 vCPUs (Intel Xeon).", "r²SCAN+rVV10 points that relax a cluster (first steps chosen on PET-MAD-S v1.6.0, corrected to them), in the DFT code, 2 runs (130 atoms): 240 to 356 s each on 8 vCPUs (Intel Xeon).", "r²SCAN+rVV10 points that relax a cluster, in the DFT code, 4 runs (130 atoms): 730 to 1,234 s each on 8 vCPUs (Intel Xeon).", "r²SCAN+rVV10 points that relax a cluster, with the search for lower states, in the DFT code, 3 runs (130 atoms): 986 to 7,672 s each on 16 vCPUs (AMD EPYC, Intel Xeon).", "r²SCAN+rVV10 points that relax a cluster, with the search for lower states (first steps chosen on PET-OMat-S v1.0.0, corrected to them), in the DFT code (130 atoms): 4,319 s on 16 vCPUs (AMD EPYC).", "r²SCAN+rVV10 points that relax a cluster, with the search for lower states (first steps chosen on PET-MAD-S v1.6.0, corrected to them), in the DFT code (130 atoms): 2,725 s on 16 vCPUs (AMD EPYC).", "PBEsol points that relax a cluster, with the search for lower states (first steps chosen on PET-OMat-S v1.0.0, corrected to them), in the DFT code (130 atoms): 1,165 s on 16 vCPUs (Intel Xeon).", "rev-vdW-DF2 points that relax a cluster, with the search for lower states (first steps chosen on PET-OMat-S v1.0.0, corrected to them), in the DFT code (130 atoms): 1,345 s on 16 vCPUs (Intel Xeon).", "HSE06+D3(BJ) single point of a cluster on its slab, with the search for lower states, in the DFT code, 2 runs (130 atoms): 203 to 268 s each on one H100.", "r²SCAN+rVV10 single points of a cluster lifted off its slab, with the search for lower states, in the DFT code, 2 runs (4 atoms): 227 to 683 s each on 8 vCPUs (AMD EPYC 9755).", "PBEsol points that relax a cluster, with the search for lower states, in the DFT code (130 atoms): 626 s on 16 vCPUs (AMD EPYC).", "rev-vdW-DF2 points that relax a cluster, with the search for lower states, in the DFT code (130 atoms): 726 s on 16 vCPUs (AMD EPYC)."]}